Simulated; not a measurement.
{"property": "ideal shear strength", "host": "BN", "host_structure": "layered hexagonal", "load": "shear on (0 0 0 1) along [1 -1 0 0]", "series": ["Ideal strengths of layered hexagonal BN", "The ideal strength of layered hexagonal crystals in shear on (0 0 0 1) along [1 -1 0 0]"], "definition": "The crystal's (0 0 0 1) planes, whose normal is z, are sheared evenly towards [1 -1 0 0], which is x, with its atoms and the other five stresses relaxed. The ideal strength is the first peak of the true stress against the engineering strain, along a path that keeps the cell's periodicity and the symmetry that the load leaves. It is an upper bound for a crystal with no defects, and real ones usually fail far below it.", "method": "r²SCAN+rVV10, rev-vdW-DF2 and optB88-vdW each relaxed the crystal and followed its own path, in VASP 6.6.1 (a patched build), in a cell of 4 atoms with 4,000 k-points and Gaussian smearing of 0.1 eV. All values are from plane waves to 600 eV and the PAW datasets B_GW and N_GW_new. Stresses were corrected for the basis's Pulay stress. An optimiser of ours relaxed whatever the load's symmetry leaves free, until what was left should change the stress by about 1% or 0.02 GPa, though a point, even the peak, can be some 6% high where the crystal is about to give way. The highest point was then nudged, within that symmetry, and relaxed again more tightly. A fall of under 2% or 0.03 GPa isn't counted as a peak. The peak is the highest calculated point, so its strain can be off by half a step, and its stress can be about 2% low. The runs had no spin. r²SCAN+rVV10's path was tested near its highest stress, and further back if it was unstable there. The test took the phonons by finite displacements (Phonopy), at the 8 wavevectors of a supercell of 32 atoms with 96 k-points, and long waves in every direction from the elastic constants under that stress. It misses instabilities at other wavevectors, and any that has healed by that strain. Wavevectors are in the conventional cell's reciprocal vectors. Gaps are those on the k-mesh. There is no spin–orbit coupling, zero-point motion or temperature.", "known_errors": "On the cases calculated so far, the main method missed its check against published measurements, most of them taken from abstracts or at second hand: a crystal's lowest limit in shear differed from the stress at an indenter's first pop-in by 38% (1.9 GPa) at the median of 22 crystals, and was the higher in 12, and the order was right in 83% of the pairs whose measurements differ by over 30%. In a sample of cases, a finer k-mesh with less smearing moved most peaks by under 1%, but several metals' by up to 7%. Where a curve pauses, the mesh can also decide whether that pause counts as the first peak, and so change the value severalfold. Single points in a second code, our DFT code, on the same structures gave most peak stresses within 2%, and all over 1 GPa within 6%. ", "peak_stress_GPa": {"r2SCAN+rVV10": 0.36, "rev-vdW-DF2": 0.32, "optB88-vdW": 0.32}, "agreement": "The methods span 0.04 GPa, or 12% of their mean size.", "strain_at_the_peak_percent": {"r2SCAN+rVV10": 8.8, "rev-vdW-DF2": 8.8, "optB88-vdW": 8.8}, "how_the_path_ends": {"r2SCAN+rVV10, rev-vdW-DF2 and optB88-vdW": "The stress passes through a smooth peak."}, "earlier_instability": "In r²SCAN+rVV10 no tested phonon or long wave is clearly unstable at a strain of 7.0%, where the stress is 97% of its highest.", "peak_stress_over_modulus_under_this_load_r2SCAN+rVV10": 0.057, "unstrained_crystal": {"space_group": "P6_3/mmc (194)", "conventional_cell_to_which_the_indices_refer": {"r2SCAN+rVV10": {"a_ang": 2.499, "c_ang": 6.526, "gamma": 120.0}, "rev-vdW-DF2": {"a_ang": 2.511, "c_ang": 6.542, "gamma": 120.0}, "optB88-vdW": {"a_ang": 2.511, "c_ang": 6.591, "gamma": 120.0}}, "modulus_under_this_load_from_the_elastic_constants_r2SCAN+rVV10_GPa": 6.2, "the_same_from_a_parabola_through_the_path's_first_three_points_r2SCAN+rVV10_GPa": 6.4, "structure_r2SCAN+rVV10": {"cell_ang": [[2.164, 1.25, 0.0], [-2.164, 1.25, 0.0], [0.0, 0.0, 6.526]], "atoms_ang": ["B -0.721 1.250 1.632", "B 0.721 1.250 4.895", "N -0.721 1.250 4.895", "N 0.721 1.250 1.632"]}}, "path_r2SCAN+rVV10": {"columns": ["strain_percent", "stress_GPa", "energy_meV_per_atom", "volume_change_percent", "strain_along_z_percent", "the_B–N_bond_that_stretches_most_ang", "space_between_layers_ang", "gap_eV"], "rows": ["0.0 | 0.0 | 0.0 | 0.0 | 0.0 | 1.443 | 3.263 | 4.77", "1.4 | 0.09 | 0.0 | 0.0 | 0.0 | 1.443 | 3.263 | 4.77", "3.5 | 0.21 | 0.2 | 0.1 | 0.1 | 1.443 | 3.267 | 4.74", "5.2 | 0.29 | 0.4 | 0.2 | 0.2 | 1.443 | 3.271 | 4.69", "6.1 | 0.32 | 0.6 | 0.3 | 0.3 | 1.443 | 3.275 | 4.66", "7.0 | 0.35 | 0.7 | 0.4 | 0.4 | 1.443 | 3.279 | 4.63", "8.2 | 0.35 | 1.0 | 0.5 | 0.5 | 1.443 | 3.286 | 4.56", "8.8 | 0.36 | 1.1 | 0.5 | 0.5 | 1.443 | 3.288 | 4.55", "9.6 | 0.34 | 1.2 | 0.6 | 0.6 | 1.443 | 3.293 | 4.5", "10.5 | 0.29 | 1.4 | 0.7 | 0.7 | 1.443 | 3.301 | 4.44"]}, "tests_of_stability_r2SCAN+rVV10": {"columns": ["strain_percent", "lowest_phonon", "stiffness_of_the_softest_long_wave_GPa"], "rows": ["7.0 | 1.31 THz at Γ | 2.1"]}, "path_rev-vdW-DF2_strain_percent_and_stress_GPa": "0.0 0.0; 1.4 0.08; 3.5 0.18; 5.2 0.26; 6.1 0.28; 7.0 0.3; 8.8 0.32; 9.2 0.32; 9.6 0.31; 10.5 0.27", "path_optB88-vdW_strain_percent_and_stress_GPa": "0.0 0.0; 1.4 0.07; 3.5 0.18; 5.2 0.25; 6.1 0.27; 7.0 0.3; 8.8 0.32; 9.2 0.32; 9.6 0.31; 10.5 0.28; 14.0 0.0", "at_the_highest_stress_r2SCAN+rVV10": {"space_group": "C2/m (12)", "stresses_xx_yy_zz_yz_xz_xy_GPa_tension_positive": [0.01, 0.0, 0.01, 0.0, 0.36, 0.0], "bonds_in_the_cell_with_their_lengths_unstrained_and_here_ang": ["6 B–N: 1.44 to 1.44"], "structure": {"cell_ang": [[2.164, 1.25, 0.0], [-2.164, 1.25, 0.0], [0.571, 0.0, 6.561]], "atoms_ang": ["B -0.523 1.250 1.644", "B 1.094 1.250 4.917", "N -0.349 1.250 4.917", "N 0.920 1.250 1.644"]}}, "run_times": ["r²SCAN+rVV10 relaxation of the crystal, in VASP (4 atoms): 187 s on 16 vCPUs (AMD EPYC).", "r²SCAN+rVV10 relaxations along the path, in VASP, 2 runs (4 atoms): 711 to 1,209 s each on 16 vCPUs (AMD EPYC).", "r²SCAN+rVV10 phonons and stiffness of the unstrained crystal, in VASP (32 atoms): 590 s on 32 vCPUs (AMD EPYC).", "r²SCAN+rVV10 phonons and stiffness of the strained crystal, in VASP (32 atoms): 1,608 s on 32 vCPUs (AMD EPYC).", "rev-vdW-DF2 relaxation of the crystal, in VASP (4 atoms): 55 s on 16 vCPUs (Intel Xeon).", "rev-vdW-DF2 relaxations along the path, in VASP (4 atoms): 830 s on 16 vCPUs (AMD EPYC).", "optB88-vdW relaxation of the crystal, in VASP (4 atoms): 56 s on 16 vCPUs (AMD EPYC).", "optB88-vdW relaxations along the path, in VASP (4 atoms): 1,083 s on 16 vCPUs (AMD EPYC)."]}